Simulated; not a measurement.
{"material": "I-42d CdGeAs₂(110) on P-3m1 La₂O₃(0001)", "family": "junctions of semiconductors and insulators", "design": {"substrate": "La2O3", "film": "CdGeAs2", "fit": 1}, "method": "One abrupt interface between two stoichiometric slabs in vacuum, at 0 K, with the film strained to the substrate. Indices are on the axes of each space group's standard setting. Each crystal was relaxed beforehand in r²SCAN+rVV10 in VASP. The learned potential PET-MAD ranked its faces and endings, and with D3 chose the arrangement, and but for magnetic metals and some other magnets set the film's thinning and inner displacements and each slab's far face, which DFT holds as they are. r²SCAN+rVV10 in our DFT code (PAW, 480 eV, dipole correction) relaxed up to 6 Å on each side of the interface, and the same atoms of each slab alone, for up to three pairs of endings. The values are those of the pair with the highest work of separation less the cost of its two cuts, which is the potential's less what the bare slabs gain in DFT. Band edges are those of the unstrained bulk crystals in HSE06, plus any spin–orbit shift from r²SCAN in VASP, lined up by the atoms' potentials in each slab's middle, and followed to the interface along any field there.", "check_against_measurements": {"summary": "The valence offsets were compared with published measurements on 103 pairs, whatever face was measured, and the conduction offsets on 40, many of them derived from measured gaps. They were 0.91 and 0.93 eV off (root mean square). Half of the valence offsets were within 0.38 eV, but 19 missed by over 1 eV, and the worst by 3.9 eV. Sorted afterwards, those with a face that is said to be made neutral by a partly filled plane, or with a warning of a field, did no better than predicting no change, and those with a gap of over 6 eV were about 1.2 eV off. The work and the dipole are unchecked. About a fifth of the library was added after this comparison: most of its magnets, ordered alloys and semimetals, every crystal of over 24 atoms, and those with Pr, Nd or a noble gas.", "properties": {"valence offset": {"bar": "missed, with a mean error in a change of 0.92 eV, against a bar of 0.35 and 1.76 for predicting no change", "least_change_taken_as_resolved": "0.95 eV"}, "conduction offset": {"bar": "missed, with a mean error in a change of 0.70 eV, against a bar of 0.35 and 1.42 for predicting no change", "least_change_taken_as_resolved": "0.95 eV"}}}, "known_limit": "Our DFT code often warns that a k-mesh, which is shifted off Γ, lacks the crystal's symmetry. For 107 bulk crystals with that warning, the HSE06 gaps were within 0.1 eV of VASP's. Its effect on the slabs is untested.", "warnings": ["Nothing tests how far the two crystals would react in time, or whether this interface could be grown. Other faces, endings or oxygen contents can give very different values."], "substrate": {"formula": "La2O3", "space_group": "P-3m1", "lattice_lengths_A": [3.924, 3.924, 6.077], "face": "(0001)", "cells_in_the_ending": 1, "outer_planes_before_relaxing": "O, La at 0.7 Å, O at 2.1 Å", "on_the_relaxed_bare_face": "each element's outermost atom lies at a depth of 0.0 Å for O and 0.6 Å for La", "hse06_gap_eV": 5.27, "r2scan_rvv10_gap_without_spin_orbit_coupling_eV": 4.18, "spin_orbit_coupling_included": true, "bare_ionisation_energy_eV": 6.37, "bare_electron_affinity_eV": 1.09}, "film": {"formula": "CdGeAs2", "space_group": "I-42d", "lattice_lengths_A": [5.96, 5.96, 11.266], "face": "(110)", "cells_in_the_ending": 1, "outer_planes_before_relaxing": "CdGeAs₂, CdGeAs₂ at 2.2 Å", "on_the_relaxed_bare_face": "each element's outermost atom lies at a depth of 0.0 Å for As, 0.9 Å for Cd and 1.0 Å for Ge", "note": "The lattice lengths are the unstrained crystal's, and the bare levels the strained film's.", "hse06_gap_eV": 0.45, "r2scan_rvv10_gap_without_spin_orbit_coupling_eV": 0.15, "spin_orbit_coupling_included": true, "bare_ionisation_energy_eV": 5.06, "bare_electron_affinity_eV": 4.61}, "fit": "2 cells of CdGeAs₂(110) on 7 of La₂O₃(0001), with [1-1-1] along [1-100], in 93.3 Å² and 193 atoms; the film is strained by +2.2% and −3.8% in the plane and +1.1% along its normal", "values": {"valence_offset_eV": 2.59, "conduction_offset_eV": -2.23, "work_of_separation_J_per_m2": 0.68, "shortest_distance_across_A": 1.84, "interface_dipole_eV": 1.29, "alignment": "straddling (type I), with the lower conduction edge in CdGeAs₂ and the higher valence edge in CdGeAs₂"}, "standard_errors": {}, "definitions": {"valence_offset_eV": "The film's valence edge less the substrate's.", "conduction_offset_eV": "The film's conduction edge less the substrate's.", "work_of_separation_J_per_m2": "The energy to part the interface into two relaxed slabs, with the film still strained.", "shortest_distance_across_A": "The shortest distance between an atom of the substrate and one of the film.", "interface_dipole_eV": "How far joining raises the film's levels against the substrate's, from where a common vacuum level puts them."}, "search": ["the learned potential PET-MAD, with D3's dispersion, relaxed 32 placings, and has a work of separation of 0.82 J/m² for this one", "La₂O₃ ends, before relaxing and in one cell of its face, in O, La at 0.7 Å, O at 2.1 Å", "CdGeAs₂ ends, before relaxing and in one cell of its face, in CdGeAs₂, CdGeAs₂ at 2.2 Å"], "other_endings": [], "bonding": "shortest distance across 1.84 Å (Ge–O, the film's atom first); contacts within 1.17 times their covalent radii and 0.7 Å of both atoms' shortest: Ge–O 1.1 per nm² at 1.84 Å, As–O 1.1 per nm² at 1.88 Å, Cd–O 2.1 per nm² at 2.28–2.43 Å, As–La 5.4 per nm² at 3.11–3.72 Å, Ge–La 1.1 per nm² at 3.12 Å", "structure": {"cell_A": [[0.0, 6.797, 0.0], [-13.734, -3.398, 0.0], [0.0, 0.0, 53.76]], "symbols": "O La O La O O La O La O O La O La O O La O La O O La O La O O La O La O O La O La O O La O La O O La O La O O La O La O O La O La O O La O La O O La O La O O La O La O O La O La O O La O La O O La O La O O La O La O O La O La O O La O La O O La O La O As Cd Ge As As Cd Ge As As Cd Ge As As Cd Ge As As Cd Ge As As Cd Ge As As Cd Ge As As Cd Ge As As Cd Ge As As Cd Ge As As Cd Ge As As Cd Ge As As Cd Ge As As Cd Ge As As Cd Ge As As Cd Ge As As Cd Ge As As Cd Ge As As Cd Ge As As Cd Ge As As Cd Ge As As Cd Ge As", "substrate_atoms": 105, "positions_from_the_learned_potential_A": [[-11.77, 2.26, 6.68], [-9.81, 1.13, 7.3], [-11.77, 0.01, 8.84], [-11.78, 2.26, 10.33], [-9.81, 1.13, 11.01], [-11.77, 2.27, 12.77], [-9.81, 1.13, 13.43], [-11.77, 0.0, 14.92], [-11.77, 2.27, 16.41], [-9.81, 1.13, 17.07], [-11.85, 2.32, 18.82], [-9.79, 1.23, 19.49], [-11.52, 0.49, 21.06], [-11.72, 2.3, 22.5], [-9.71, 1.19, 23.55], [-7.85, 2.26, 6.68], [-5.89, 1.13, 7.3], [-7.85, 0.01, 8.84], [-7.85, 2.26, 10.33], [-5.88, 1.13, 11.01], [-7.85, 2.27, 12.77], [-5.89, 1.13, 13.43], [-7.85, 0.0, 14.92], [-7.85, 2.27, 16.41], [-5.89, 1.13, 17.07], [-7.86, 2.33, 18.74], [-5.91, 1.18, 19.47], [-7.86, 0.53, 21.17], [-7.8, 2.45, 22.54], [-5.87, 1.46, 23.51], [-9.81, -1.14, 6.68], [-7.85, 4.53, 7.3], [-9.81, 3.4, 8.84], [-9.81, -1.13, 10.33], [-7.85, 4.53, 11.01], [-9.81, -1.13, 12.77], [-7.85, 4.53, 13.43], [-9.81, 3.4, 14.92], [-9.81, -1.13, 16.41], [-7.85, 4.53, 17.07], [-9.8, -1.17, 19.07], [-7.8, 4.44, 19.57], [-9.79, 3.13, 21.03], [-9.79, -0.95, 22.27], [-7.75, 4.78, 22.2], [-3.93, 2.26, 6.68], [-1.96, 1.13, 7.3], [-3.92, 0.01, 8.84], [-3.93, 2.26, 10.33], [-1.96, 1.13, 11.01], [-3.92, 2.27, 12.77], [-1.96, 1.13, 13.43], [-3.92, 0.0, 14.92], [-3.92, 2.27, 16.41], [-1.96, 1.13, 17.07], [-3.83, 2.32, 18.84], [-2.0, 1.08, 19.53], [-4.15, 0.38, 21.0], [-4.0, 2.29, 22.4], [-2.33, 0.53, 23.59], [-5.89, -1.14, 6.68], [-3.93, 4.53, 7.3], [-5.88, 3.4, 8.84], [-5.89, -1.13, 10.33], [-3.92, 4.53, 11.01], [-5.89, -1.13, 12.77], [-3.92, 4.53, 13.43], [-5.89, 3.4, 14.92], [-5.89, -1.13, 16.41], [-3.92, 4.53, 17.07], [-5.9, -1.18, 18.92], [-4.0, 4.52, 19.57], [-5.91, 3.08, 20.88], [-5.83, -0.78, 22.55], [-3.97, 4.64, 22.23], [-0.0, 2.26, 6.68], [-11.78, -2.27, 7.3], [-13.73, -3.39, 8.84], [-0.0, 2.26, 10.33], [-11.77, -2.26, 11.01], [-0.0, 2.27, 12.77], [-11.77, -2.27, 13.43], [0.0, 0.0, 14.92], [-0.0, 2.27, 16.41], [-11.77, -2.27, 17.07], [-13.71, -1.19, 18.93], [-11.75, -2.3, 19.56], [-0.24, 6.4, 21.29], [-0.14, 2.01, 22.78], [-11.82, -2.13, 22.18], [-1.96, 5.66, 6.68], [-0.0, 4.53, 7.3], [-1.96, 3.4, 8.84], [-1.96, 5.66, 10.33], [-13.73, 1.13, 11.01], [-1.96, 5.66, 12.77], [-0.0, 4.53, 13.43], [-1.96, 3.4, 14.92], [-1.96, 5.66, 16.41], [-0.0, 4.53, 17.07], [-1.98, 5.59, 18.94], [-13.7, 1.1, 19.53], [-1.7, 2.99, 21.31], [-1.78, 5.24, 22.69], [-13.48, 0.8, 23.41], [-10.1, 1.17, 47.08], [-8.97, -1.06, 46.23], [-12.23, 1.39, 46.18], [-6.32, -1.53, 46.66], [-6.59, 1.75, 44.62], [-9.27, 1.92, 44.63], [-12.63, -2.24, 44.51], [-10.18, -2.42, 44.34], [-6.74, -1.53, 42.49], [-12.62, 1.13, 42.35], [-9.19, -1.44, 42.37], [-9.97, 0.86, 42.27], [-10.01, 4.24, 40.37], [-12.65, -2.29, 40.23], [-9.21, 1.97, 40.23], [-6.75, 1.85, 40.12], [-10.19, 1.0, 38.23], [-9.21, -1.44, 38.12], [-12.64, 1.12, 38.11], [-6.57, 5.09, 37.98], [-6.57, 1.69, 36.11], [-9.21, 1.96, 35.97], [-12.64, -2.28, 35.97], [-10.19, -2.4, 35.86], [-6.75, -1.55, 33.96], [-12.64, 1.11, 33.86], [-9.21, -1.43, 33.85], [-10.01, 0.84, 33.71], [-10.01, 4.24, 31.85], [-12.65, -2.29, 31.71], [-9.21, 1.97, 31.71], [-6.75, 1.85, 31.6], [-10.16, 0.97, 29.7], [-9.1, -1.45, 29.64], [-12.6, 1.12, 29.63], [-6.48, 5.1, 29.42], [-6.61, 1.66, 27.53], [-9.25, 1.87, 27.36], [-12.57, -2.3, 27.54], [-10.14, -2.43, 27.43], [-6.82, -1.64, 25.37], [-5.48, 2.8, 25.48], [-9.32, -1.87, 25.23], [-10.18, 0.55, 25.24], [-3.23, 2.87, 47.08], [-2.1, 0.64, 46.23], [-5.36, 3.09, 46.18], [-13.19, -3.23, 46.66], [-13.46, 0.05, 44.62], [-2.4, 3.62, 44.63], [-5.77, -0.54, 44.51], [-3.31, -0.72, 44.34], [-13.61, -3.23, 42.49], [-5.75, 2.82, 42.35], [-2.33, 0.26, 42.37], [-3.11, 2.56, 42.27], [-3.14, 5.94, 40.37], [-5.78, -0.59, 40.23], [-2.34, 3.66, 40.23], [-13.62, 0.15, 40.12], [-3.32, 2.7, 38.23], [-2.34, 0.26, 38.12], [-5.77, 2.82, 38.11], [-13.44, 3.39, 37.98], [-13.44, -0.01, 36.11], [-2.35, 3.66, 35.97], [-5.77, -0.58, 35.97], [-3.32, -0.7, 35.86], [-13.62, -3.25, 33.96], [-5.77, 2.81, 33.86], [-2.34, 0.27, 33.85], [-3.14, 2.54, 33.71], [-3.14, 5.94, 31.85], [-5.78, -0.59, 31.71], [-2.34, 3.66, 31.71], [-13.62, 0.15, 31.6], [-3.35, 2.69, 29.72], [-2.38, 0.25, 29.56], [-5.81, 2.79, 29.56], [-13.46, 3.38, 29.49], [-13.5, -0.05, 27.73], [-2.41, 3.89, 27.62], [-5.8, -0.62, 27.34], [-3.33, -0.48, 27.18], [-13.5, -3.07, 25.45], [-12.81, 1.11, 25.54], [-2.21, 0.85, 25.39], [-2.83, 3.14, 25.2]], "relaxed_positions_A": [[-11.77, 2.26, 6.68], [-9.81, 1.13, 7.3], [-11.77, 0.01, 8.84], [-11.78, 2.26, 10.33], [-9.81, 1.13, 11.01], [-11.77, 2.27, 12.77], [-9.81, 1.13, 13.43], [-11.77, 0.0, 14.92], [-11.77, 2.27, 16.41], [-9.81, 1.13, 17.07], [-11.83, 2.32, 18.82], [-9.79, 1.21, 19.5], [-11.57, 0.45, 21.05], [-11.72, 2.28, 22.53], [-9.71, 1.17, 23.53], [-7.85, 2.26, 6.68], [-5.89, 1.13, 7.3], [-7.85, 0.01, 8.84], [-7.85, 2.26, 10.33], [-5.88, 1.13, 11.01], [-7.85, 2.27, 12.77], [-5.89, 1.13, 13.43], [-7.85, 0.0, 14.92], [-7.85, 2.27, 16.41], [-5.89, 1.13, 17.07], [-7.86, 2.32, 18.74], [-5.9, 1.18, 19.48], [-7.83, 0.49, 21.15], [-7.8, 2.43, 22.55], [-5.87, 1.44, 23.5], [-9.81, -1.14, 6.68], [-7.85, 4.53, 7.3], [-9.81, 3.4, 8.84], [-9.81, -1.13, 10.33], [-7.85, 4.53, 11.01], [-9.81, -1.13, 12.77], [-7.85, 4.53, 13.43], [-9.81, 3.4, 14.92], [-9.81, -1.13, 16.41], [-7.85, 4.53, 17.07], [-9.8, -1.17, 19.06], [-7.81, 4.45, 19.58], [-9.79, 3.13, 21.03], [-9.79, -0.99, 22.3], [-7.76, 4.76, 22.22], [-3.93, 2.26, 6.68], [-1.96, 1.13, 7.3], [-3.92, 0.01, 8.84], [-3.93, 2.26, 10.33], [-1.96, 1.13, 11.01], [-3.92, 2.27, 12.77], [-1.96, 1.13, 13.43], [-3.92, 0.0, 14.92], [-3.92, 2.27, 16.41], [-1.96, 1.13, 17.07], [-3.85, 2.33, 18.84], [-2.0, 1.08, 19.54], [-4.08, 0.35, 20.97], [-3.99, 2.27, 22.4], [-2.38, 0.53, 23.6], [-5.89, -1.14, 6.68], [-3.93, 4.53, 7.3], [-5.88, 3.4, 8.84], [-5.89, -1.13, 10.33], [-3.92, 4.53, 11.01], [-5.89, -1.13, 12.77], [-3.92, 4.53, 13.43], [-5.89, 3.4, 14.92], [-5.89, -1.13, 16.41], [-3.92, 4.53, 17.07], [-5.9, -1.18, 18.93], [-3.99, 4.53, 19.59], [-5.92, 3.09, 20.89], [-5.85, -0.82, 22.56], [-3.98, 4.62, 22.26], [-0.0, 2.26, 6.68], [-11.78, -2.27, 7.3], [-13.73, -3.39, 8.84], [-0.0, 2.26, 10.33], [-11.77, -2.26, 11.01], [0.0, 2.27, 12.77], [-11.77, -2.27, 13.43], [0.0, 0.0, 14.92], [0.0, 2.27, 16.41], [-11.77, -2.27, 17.07], [-13.7, -1.19, 18.93], [-11.75, -2.3, 19.58], [-0.23, 6.45, 21.27], [-0.11, 2.04, 22.77], [-11.8, -2.16, 22.24], [-1.96, 5.66, 6.68], [-0.0, 4.53, 7.3], [-1.96, 3.4, 8.84], [-1.96, 5.66, 10.33], [-13.73, 1.13, 11.01], [-1.96, 5.66, 12.77], [0.0, 4.53, 13.43], [-1.96, 3.4, 14.92], [-1.96, 5.66, 16.41], [0.0, 4.53, 17.07], [-1.98, 5.59, 18.94], [-13.69, 1.1, 19.54], [-1.71, 3.02, 21.29], [-1.82, 5.28, 22.68], [-13.53, 0.82, 23.39], [-10.11, 1.17, 47.1], [-8.98, -1.06, 46.24], [-12.24, 1.39, 46.2], [-6.33, -1.53, 46.68], [-6.6, 1.74, 44.64], [-9.28, 1.91, 44.64], [-12.64, -2.24, 44.53], [-10.19, -2.43, 44.36], [-6.75, -1.54, 42.5], [-12.63, 1.12, 42.36], [-9.2, -1.44, 42.38], [-9.98, 0.85, 42.29], [-10.02, 4.24, 40.39], [-12.66, -2.29, 40.25], [-9.22, 1.96, 40.25], [-6.76, 1.85, 40.14], [-10.2, 1.0, 38.24], [-9.22, -1.44, 38.13], [-12.65, 1.11, 38.13], [-6.58, 5.09, 37.99], [-6.58, 1.69, 36.12], [-9.22, 1.96, 35.98], [-12.65, -2.29, 35.98], [-10.2, -2.4, 35.87], [-6.76, -1.55, 33.98], [-12.65, 1.11, 33.87], [-9.22, -1.44, 33.87], [-10.02, 0.84, 33.73], [-10.02, 4.24, 31.86], [-12.66, -2.29, 31.72], [-9.22, 1.96, 31.72], [-6.76, 1.85, 31.61], [-10.18, 0.97, 29.72], [-9.11, -1.45, 29.66], [-12.61, 1.12, 29.64], [-6.49, 5.1, 29.43], [-6.63, 1.65, 27.54], [-9.28, 1.88, 27.37], [-12.6, -2.3, 27.53], [-10.18, -2.43, 27.46], [-6.85, -1.65, 25.39], [-5.46, 2.77, 25.48], [-9.34, -1.92, 25.24], [-10.21, 0.53, 25.22], [-3.24, 2.87, 47.1], [-2.11, 0.64, 46.24], [-5.37, 3.08, 46.2], [-13.2, -3.23, 46.68], [-13.47, 0.04, 44.64], [-2.41, 3.61, 44.64], [-5.78, -0.54, 44.53], [-3.32, -0.73, 44.36], [-13.62, -3.24, 42.5], [-5.76, 2.82, 42.36], [-2.34, 0.25, 42.38], [-3.12, 2.55, 42.29], [-3.15, 5.94, 40.39], [-5.79, -0.59, 40.25], [-2.35, 3.66, 40.25], [-13.63, 0.15, 40.14], [-3.33, 2.69, 38.24], [-2.35, 0.26, 38.13], [-5.79, 2.81, 38.13], [-13.45, 3.39, 37.99], [-13.45, -0.01, 36.12], [-2.36, 3.66, 35.98], [-5.78, -0.59, 35.98], [-3.33, -0.7, 35.87], [-13.63, -3.25, 33.98], [-5.78, 2.81, 33.87], [-2.35, 0.26, 33.87], [-3.15, 2.54, 33.73], [-3.15, 5.94, 31.86], [-5.79, -0.59, 31.72], [-2.35, 3.66, 31.72], [-13.63, 0.15, 31.61], [-3.37, 2.67, 29.74], [-2.37, 0.23, 29.56], [-5.82, 2.78, 29.57], [-13.46, 3.37, 29.49], [-13.52, -0.06, 27.75], [-2.43, 3.9, 27.65], [-5.81, -0.63, 27.35], [-3.35, -0.46, 27.17], [-13.53, -3.07, 25.44], [-12.85, 1.1, 25.55], [-2.22, 0.87, 25.4], [-2.83, 3.17, 25.2]], "largest_force_eV_per_A": 0.014}, "run_times": ["structure search with the learned potential PET-MAD and D3 (193 atoms): 369 s on 16 vCPUs (AMD EPYC).", "r²SCAN+rVV10 potentials and edges of a bulk crystal in our DFT code, 2 runs (5 to 8 atoms): 6 to 8 s each on 16 vCPUs (AMD EPYC).", "HSE06 band edges of a bulk crystal in our DFT code, 2 runs (5 to 8 atoms): 7 to 21 s each on 16 vCPUs (AMD EPYC).", "r²SCAN+rVV10 relaxation of a slab in our DFT code, 3 runs (88 to 193 atoms): 54 to 3,758 s each on 16 vCPUs (AMD EPYC, Intel Xeon).", "r²SCAN+rVV10 single point of a slab in our DFT code, 3 runs (88 to 193 atoms): 31 to 776 s each on 16 vCPUs (AMD EPYC, Intel Xeon)."]}